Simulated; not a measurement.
{"formula": "Sr2Pt3O9", "space_group": "I23", "property": "Bader charges", "method": {"name": "r²SCAN, with Bader's analysis of the density", "program": "our DFT code", "known_error": "In our tests on over 100 crystals, our DFT code's and VASP's mean charges of an element differed by 0.01 e in the median, and by about 0.3 e at most, in perchlorates, where our DFT code's match a calculation with all the electrons."}, "notes": ["Sites are numbered by element in the order of the structure's list, and are given only where an element's atoms differ by 0.05 e or more.", "A Bader charge is not an oxidation state: in a salt it's usually smaller, and in an alloy it also counts how the atoms share the space.", "Our own script averages the atoms' charges, and gives any maximum of the density on a bond between two like atoms of a non-metal or metalloid to those atoms.", "Electrons between the atoms, as in an electride, count as an atom's unless the density has a maximum there.", "The values leave out spin–orbit coupling.", "The remaining notes are on the crystal's structure and ground state.", "Without a U, r²SCAN can turn an insulating oxide or halide with moments into a metal.", "r²SCAN can give a metal moments that are too large, or that the real one lacks, and can choose the wrong order."], "caution": "The crystal's structure or ground state is in some doubt; see the notes after the results.", "structure": {"cell": {"a": 9.285}, "sites": [["Sr", "8c", 0.1979, 0.1979, 0.1979], ["Pt", "12e", 0.3425, 0.5, 0], ["O", "12d", 0.3536, 0, 0], ["O", "24f", 0.0194, 0.3316, 0.7114]], "relaxed_in": "r²SCAN", "starting_structure": "a guess, made by putting other elements into another crystal's structure, and relaxing or resizing it with learned potentials"}, "values": {"mean_charges_e": {"Sr": 1.69, "Pt": 1.75, "O": -0.96}, "charges_of_unlike_sites_e": {"O1": -0.91, "O2": -0.98}, "mean_basin_volumes_Å3": {"Sr": 17.9, "Pt": 11.7, "O": 13.2}}, "ground_state": {"method": "r²SCAN", "program": "our DFT code", "energy_above_hull_meV_per_atom": 0, "magnetic_order": "ferromagnetic", "kind_of_order_is_decided_in_this_method": false}, "notes_on_the_results": {"notes": ["The basins leave out 5% of the cell, where the density is under 0.001 electrons per bohr³.", "The remaining notes are on the crystal's structure and ground state.", "The magnetic order is undecided, since the lowest states are too close to rank with confidence.", "The ground state's Fermi level lies about 0.5 eV below a gap of about 1.7 eV, with 4 holes between them for every 28 atoms."]}, "run_times": {"this_property": ["Our DFT code, r²SCAN single point with Bader charges (28 atoms, 6×6×6 k-mesh, spin-polarised): 58 s on 16 vCPUs (AMD EPYC)."]}}